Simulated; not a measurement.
{"reaction": "Pt(CH3)2(cod) + SiH2Cl2 → Pt(CH3)(cod)Cl + SiH2ClCH3", "what": "Exchange of ligands in the gas: CH3 on Pt changes places with Cl on the Si of SiH2Cl2.", "abbreviations": {"cod": "1,5-cyclooctadiene, C8H12"}, "about": "One reaction of two uncharged molecules in the gas. The first is a precursor for atomic layer or chemical vapour deposition, a fragment of one or the product of its earlier exchanges, and the other a co-reactant, etchant, by-product or radical that it may meet. Such reactions run where doses overlap, and are only analogues of those on a surface. The reaction was listed by rule, so the same pair may react faster in another way, and its molecules may never have been made. Each is taken as a monomer, though some, such as BH3 and many of Al's, dimerise. Formulas show which atoms are joined, and no multiple bonds.", "method": {"program": "PySCF 2.15.1, in Gaussian basis sets with density fitting. Elements beyond Kr have scalar-relativistic core potentials, and lighter ones no relativity.", "search": "The learned potential OrbMol-v2 searched each molecule's shapes, conformers and spins. It sought the path from random guesses with the bonds half made, and by drawing the free molecules together, and followed each saddle down on both sides. Isomers of one complex are taken to interconvert freely.", "structures": "The lowest few forms of each molecule and the lowest path's saddles were relaxed in ωB97X-D3(BJ), in def2-TZVP with def2-SVP on C and H. So were that path's intermediates, and the reactants' complex and the deepest one where the potential binds them by over 34 kJ/mol, in one whole spin. That functional also gave the harmonic vibrations (by finite differences), the dipoles, the Mayer bond orders and the Hirshfeld charges, whose free atoms are spherical, spin-restricted Hartree–Fock ones.", "energies": "Single points on those structures in def2-TZVPD, with no counterpoise correction. ωB97M-V is the main method, and each molecule has the spin that is lowest in it. Open shells are unrestricted, and so is a singlet saddle, pair's complex or molecule with a partly filled d shell, where ωB97X-D3(BJ) finds that lower. Those states were tested for stability only in that functional, from which the others start. The d⁰ molecules of Cr, Ru and Os were tested too, unless a doubt says otherwise, but are taken as open shells only where all four functionals prefer that by 8 kJ/mol or more, since exact exchange favours it. Other singlet molecules are restricted and untested. r²SCAN has no exact exchange, and usually puts barriers too low. Spin–orbit coupling is left out, but for the levels of free O, OH and halogen atoms, which are from separate first-order PBE0 runs in our DFT code.", "thermal_terms": "Ideal gases at 1 bar, of rigid rotors with unscaled harmonic vibrations, each in one conformer. The entropy of modes under about 100 cm⁻¹ is damped by Grimme's formula. All the methods share these terms.", "rates": "Transition-state theory from the free reactants over each saddle, with Eckart's tunnelling. That is in series with their meeting, as hard spheres 5 Å across, and with the products' parting, by detailed balance with such a meeting (or for a single product, with its falling apart at kT/h). They're forward rates, in the limit of high pressure, with any complex in a steady state. An error of 10 kJ/mol changes one eightfold at 300 °C. The shared entropies' error can be tenfold too, and isn't in the spread."}, "known_errors": ["Against measurements on small molecules, ωB97M-V missed three of our five marks. Its reaction enthalpies are off by 7 kJ/mol on average (8%) in 27 cases with no transition metal, which passed, and by 20 (24%) in 14 with one, which missed. Its 16 rates of abstraction are off threefold on average, which passed. Its 12 other rates are off twentyfold, and their changes between like cases by 106%, which missed. The worst are its only two of transition metals: Ti(NMe2)4 with NH3 is ten million times too slow, for no known reason, and Fe(CO)4 with H2, which changes spin, 20,000 times too fast. Its 20 activation energies are off by 7 kJ/mol (42%), which missed. In that order CCSD(T), which lacks that Ti case, is off by 6%, 16%, elevenfold, eightfold and 21%. Four more cases have no calculated rate. Nearly all the rates are of silanes and germanes, and none is of Mo, W, Ru, Rh or Ir, nor of an exchange between centres, a silylation, an addition to an oxo or a transfer of O.", "In 47 random cases with a rate, most of them small, a separate search from other random starts gave one over ten times higher in 1 (2%), by 300,000 times, and over ten times lower in 2.", "DFT refines only the potential's lowest saddle for a stage, unless that fails. "], "molecules": {"Pt(CH3)2(cod)": {"spin": "singlet", "reacting_bonds": ["Pt–C 2.06 Å, order 0.93"], "charges_e": ["Pt +0.36"], "dipole_D": 3.82, "symmetry_number": 2}, "SiH2Cl2": {"spin": "singlet", "reacting_bonds": ["Si–Cl 2.04 Å, order 1.18"], "charges_e": ["Si +0.35"], "dipole_D": 1.23, "symmetry_number": 2}, "Pt(CH3)(cod)Cl": {"spin": "singlet", "reacting_bonds": ["Pt–Cl 2.31 Å, order 0.78"], "charges_e": ["Pt +0.39"], "dipole_D": 6.58, "symmetry_number": 1}, "SiH2ClCH3": {"spin": "singlet", "reacting_bonds": ["Si–C 1.86 Å, order 1.13"], "charges_e": ["Si +0.35"], "dipole_D": 1.95, "symmetry_number": 1}}, "reaction_enthalpy_at_298_K_kJ_mol": {"ωB97M-V": -34.5, "PW6B95-D3(BJ)": -37.3, "PBE0-D3(BJ)": -37.4, "r²SCAN-D4": -36.1, "range": "2.9 kJ/mol, 8% of their mean size", "signs": "agree"}, "of_which_zero_point_kJ_mol": 1.1, "reaction_entropy_at_298_K_J_mol_K": 10.5, "ωB97M-V_reaction_free_energy_at_1_bar_kJ_mol": {"100 °C": -38.4, "200 °C": -39.3, "300 °C": -40.1, "400 °C": -40.9}, "paths": [{"whole_spin": "singlet", "tries": 224, "path": "The lowest found. A lower one may exist.", "stages": [{"saddle_between": "the reactants' complex and the products' complex, by descents on the potential, whose saddle is like this one", "imaginary_mode_cm-1": "60i", "enthalpy_over_the_free_reactants_at_298_K_kJ_mol": {"ωB97M-V": 110.5, "PW6B95-D3(BJ)": 102.0, "PBE0-D3(BJ)": 106.6, "r²SCAN-D4": 117.6, "range": "15.6 kJ/mol, 14% of their mean size", "signs": "agree"}, "of_which_zero_point_kJ_mol": 8.2, "entropy_at_298_K_J_mol_K": -197.5, "parting": ["Pt–C 2.34 Å, order 0.32", "Si–Cl 2.29 Å, order 0.75"], "forming": ["Pt–Cl 3.11 Å, order 0.21", "Si–C 1.95 Å, order 0.92"], "other_bonds_between_the_two": ["Pt–Si 2.97 Å, order 0.12"], "charge_on_the_first_reactants_atoms_e": 0.54, "structure_Å": "Pt 0.00 0.00 0.00; C -0.06 2.01 0.40; H -0.44 2.54 -0.48; H -0.71 2.24 1.26; H 0.97 2.34 0.64; C 0.87 0.66 -2.07; H 1.49 0.50 -1.13; H 0.71 1.74 -2.17; H 1.64 0.31 -2.77; C 1.02 -2.11 0.04; H 1.68 -2.07 -0.83; C -0.30 -2.40 -0.24; H -0.54 -2.53 -1.29; C -1.35 -2.80 0.77; H -2.05 -3.49 0.27; H -0.90 -3.37 1.59; C -2.16 -1.60 1.30; H -2.91 -1.31 0.55; H -2.72 -1.88 2.21; C -1.33 -0.37 1.58; H -1.93 0.54 1.70; C -0.01 -0.33 2.10; H 0.29 0.62 2.56; C 0.81 -1.54 2.53; H 0.14 -2.31 2.94; H 1.46 -1.24 3.36; C 1.68 -2.10 1.40; H 2.01 -3.13 1.64; H 2.60 -1.50 1.32; Cl -2.16 1.12 -1.94; Si -0.63 -0.29 -2.89; H -0.75 0.29 -4.24; H -1.55 -1.36 -2.48; Cl 0.81 -1.95 -3.52"}]}], "rates": {"°C": [100, 200, 300, 400], "log10_rate_constant_cm3_per_molecule_and_s": {"ωB97M-V": [-32.3, -28.9, -26.7, -25.1], "PW6B95-D3(BJ)": [-31.1, -28.0, -25.9, -24.4], "PBE0-D3(BJ)": [-31.7, -28.5, -26.3, -24.8], "r²SCAN-D4": [-33.3, -29.7, -27.3, -25.6], "range": [2.2, 1.7, 1.4, 1.2]}, "ωB97M-V_log10_chance_per_collision": [-22.7, -19.3, -17.2, -15.6], "ωB97M-V_limited_at_300_°C_by": "a saddle", "ωB97M-V_tunnelling_factor_at_the_highest_saddle": [1.0, 1.0, 1.0, 1.0]}, "doubts": ["Some of these results are doubtful; see the notes after them."], "notes_on_the_results": {"doubts": ["On the potential the singlet saddle's descent towards the reactants stops in a strained form, about 96 kJ/mol over them. The way between the two wasn't sought, so the barrier may be higher."]}, "run_times": ["search over shapes, conformers and spins, with the learned potential OrbMol-v2, 2 runs (26 to 29 atoms): 125 to 180 s each on 16 vCPUs (AMD EPYC).", "ωB97X-D3(BJ) relaxations and vibrations, and single points in four functionals, in PySCF, 2 runs (26 to 29 atoms): 2,224 to 2,460 s each on 8 vCPUs (AMD EPYC).", "search over shapes, conformers and spins, with the learned potential OrbMol-v2, 2 runs (5 to 8 atoms): 13 to 14 s each on 4 vCPUs (AMD EPYC, Intel Xeon).", "ωB97X-D3(BJ) relaxations and vibrations, and single points in four functionals, in PySCF, 2 runs (5 to 8 atoms): 65 to 66 s each on 4 vCPUs (AMD EPYC).", "search for a reaction's path, with the learned potential OrbMol-v2, 2 runs (34 atoms): 3,052 to 3,709 s each on 16 vCPUs (AMD EPYC).", "ωB97X-D3(BJ) saddle search and vibrations, and single points in four functionals, in PySCF (34 atoms): 5,384 s on 16 vCPUs (AMD EPYC)."]}